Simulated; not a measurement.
{"formula": "Ag5AtF4", "space_group": "C2/m", "property": "relaxed structure and formation energy", "method": {"name": "r²SCAN", "program": "our DFT code", "known_error": "On oxides and halides in our tests, it missed measured formation enthalpies by 0.07 eV per atom and volumes by 1% on average."}, "notes": ["The values with spin–orbit coupling rest on a further run, with no atom moved. All the others leave it out. In our tests on six compounds, our DFT code and VASP differed by 0.01 eV per atom on average in the coupling's effect on the formation energy.", "The hull is built from a list of measured and predicted phases of these elements, in the same method. Most of those were relaxed by a learned potential and then loosely by DFT, which in a few left the potential's cell as it was.", "A label such as Ag1 counts that element's sites, in the structure's order.", "Our list of phases has no other structure of this formula, so none was compared.", "Nearly all the compounds of At from which the hull is built are copies of like elements' compounds, so a missing competing phase is likelier than usual.", "Spin–orbit coupling, left out unless a result names it, is strong in At. In our r²SCAN tests it raised four astatides' formation energies by 0.2 eV per At atom, lowered KAtF₄'s by as much, and narrowed the astatides' gaps by up to 0.9 eV.", "Astatine has no stable isotope, so this crystal is radioactive.", "r²SCAN puts Cu's and Ag's filled d levels too high, so such a compound's gap is typically 1 to 2 eV too narrow, and can close."], "caution": "Some of these results are doubtful; see the notes after them.", "values": {"formation_energy_eV_per_atom": -0.957, "energy_above_hull_meV_per_atom": 18, "band_gap_eV": 0.0, "states_at_fermi_level_per_eV_per_atom": 0.017, "unenhanced_sommerfeld_coefficient_mJ_per_K2_per_mol_of_atoms": 0.04, "density_g_per_cm3": 8.06, "volume_Å3_per_atom": 17.01, "magnetic_order": "none", "formation_energy_with_spin_orbit_eV_per_atom": -0.94, "band_gap_with_spin_orbit_eV": 0.0, "states_at_fermi_level_with_spin_orbit_per_eV_per_atom": 0.003, "dimensions_of_bonding": 3, "is_polar": false, "nearest_neighbours_Å": {"Ag–F": 2.19, "Ag–At": 2.97}, "neighbours": {"Ag1": "6 F (2 at 2.19 and 4 at 2.71 Å, the nearest two 180° apart) and 6 Ag (2 at 3.15 and 4 at 3.18 Å) [AgF₆ octahedron, uneven bonds, angles 77 to 103°]", "Ag2": "5 F (1 at 2.35, 2 at 2.45 and 2 at 2.69 Å), 1 At at 2.97 Å and 4 Ag (1 at 3.06, 1 at 3.15 and 2 at 3.18 Å) [AgF₅At octahedron, uneven bonds, angles 75 to 111°]", "Ag3": "3 F (2 at 2.43 and 1 at 2.47 Å), 3 Ag (1 at 3.06 and 2 at 3.12 Å) and 3 At (2 at 3.08 and 1 at 3.09 Å)", "At": "8 Ag (2 at 2.97, 4 at 3.08 and 2 at 3.09 Å)", "F1": "5 Ag (1 at 2.19, 2 at 2.43 and 2 at 2.69 Å)", "F2": "6 Ag at 2.35 to 2.71 Å"}, "lowest_mixture_of_other_formulas": [{"formula": "Ag5F4", "space_group": "C2/m", "share_of_atoms": 0.745, "formation_energy_eV_per_atom": -1.064, "structure_is_from": "our own calculations"}, {"formula": "AgAt", "space_group": "P6_3mc", "share_of_atoms": 0.172, "formation_energy_eV_per_atom": -0.192, "structure_is_by_analogy": true}, {"formula": "AtF5", "space_group": "C2/c", "share_of_atoms": 0.083, "formation_energy_eV_per_atom": -1.81, "structure_is_by_analogy": true}], "energy_above_that_mixture_meV_per_atom": 18}, "structure": {"cell": {"a": 9.85, "b": 4.044, "c": 9.83, "beta": 119.7}, "sites": [["Ag", "2a", 0, 0, 0], ["Ag", "4i", 0.2132, 0, 0.8444], ["Ag", "4i", 0.3571, 0, 0.6305], ["At", "2c", 0, 0, 0.5], ["F", "4i", 0.1729, 0, 0.2498], ["F", "4i", 0.4011, 0, 0.1125]], "relaxed_in": "r²SCAN", "before_relaxation": {"source": "a guess, made by putting other elements into another crystal's structure, with its cell estimated from like compounds, by learned potentials and a fit to DFT's volumes", "space_group": "C2/m", "cell": {"a": 10.201, "b": 3.975, "c": 9.433, "beta": 118}, "sites": [["Ag", "2a", 0, 0, 0], ["Ag", "4i", 0.2151, 0, 0.8554], ["Ag", "4i", 0.3467, 0, 0.624], ["At", "2c", 0, 0, 0.5], ["F", "4i", 0.1875, 0, 0.251], ["F", "4i", 0.4188, 0, 0.1252]]}}, "notes_on_the_results": {"notes": ["DFT reaches this structure both by itself and after a learned potential has taken the relaxation's first steps. No distortion of lower symmetry was looked for, except any that an order of spins or orbitals brings, so the crystal may be unstable against one.", "The states at the Fermi level are averaged over about 0.1 eV. The mesh of k-points doesn't resolve so few, so they and the Sommerfeld coefficient are only rough.", "Through its 6 F, Ag1 shares edges with 12 Ag, and corners with 4 Ag (Ag–F–Ag 167°). Through its 5 F, Ag2 shares edges with 8 Ag, and corners with 7 Ag (Ag–F–Ag 97 to 167°). Through its 3 F, Ag3 shares edges with 3 Ag, and corners with 7 Ag (Ag–F–Ag 97 to 166°). That count leaves out At.", "The formation energy is relative to fcc Ag, solid At₂ (a calculated form, as the solid has never been made) and F₂ molecules.", "The relaxed crystal is itself among the listed phases, one built by analogy with a form of Ag₅IF₄.", "No lower state came from starting with parallel or opposed spins.", "Any gap is under 0.05 eV, as the valence and conduction bands touch or nearly do.", "With spin–orbit coupling it has no gap, as the valence and conduction bands touch. Without it there is none, as they overlap by at least 0.02 eV."]}, "run_times": {"relaxation_and_ground_state": ["The learned potential PET-MAD, first guess at the structure, which DFT may not use (10 atoms): 12 s on 4 vCPUs (AMD EPYC).", "Our DFT code, r²SCAN single point, 3 runs (10 atoms): from 24 s (240 k-points, light settings) to 33 s (72 k-points, spin-polarised) on 4 vCPUs (AMD EPYC), summing to 89 s.", "Our DFT code, r²SCAN single point, 8 runs: from 16 s (10 atoms, 540 k-points) to 61 s (10 atoms, 240 k-points, spin-polarised, light settings) on 16 vCPUs, summing to 5.5 min.", "Our DFT code, r²SCAN relaxation, 3 runs (10 atoms): from 35 s (108 k-points, 6 steps) to 95 s (240 k-points, 14 steps) on 16 vCPUs (Intel Xeon), summing to 3.5 min.", "Our DFT code, r²SCAN single point with band energies, 2 runs (10 atoms, 288 k-points): 42 s (bands at 432 k-points) and 1.7 min (bands at 1,235 k-points) on 16 vCPUs (Intel Xeon).", "Our DFT code, r²SCAN single point with band energies, 2 runs (10 atoms, 288 k-points): 21 s (bands at 16 k-points) and 54 s (bands at 11 k-points) on 4 vCPUs.", "Our DFT code, r²SCAN single point with density of states (10 atoms, 135 k-points, 1,080-point k-mesh for the density of states): 21 s on 16 vCPUs (Intel Xeon).", "Our DFT code, r²SCAN+SOC single point with density of states (10 atoms, 135 k-points, 1,080-point k-mesh for the density of states): 4.1 min on 16 vCPUs (Intel Xeon).", "Our DFT code, r²SCAN+SOC single point with band energies (10 atoms, 135 k-points, bands at 13 k-points): 74 s on 16 vCPUs (Intel Xeon).", "Together these used 4.7 vCPU-hours."]}}